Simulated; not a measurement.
{"material": "I4/mmm Bi₂O₂Se(103) on Pnma Sb₂Se₃(101)", "family": "junctions of semiconductors and insulators", "design": {"substrate": "Sb2Se3", "film": "Bi2O2Se", "fit": 1}, "method": "One abrupt interface between two stoichiometric slabs in vacuum, at 0 K, with the film strained to the substrate. Indices are on the axes of each space group's standard setting. Each crystal was relaxed beforehand in r²SCAN+rVV10 in VASP. The learned potential PET-MAD ranked its faces and endings, and with D3 chose the arrangement, and but for magnetic metals and some other magnets set the film's thinning and inner displacements and each slab's far face, which DFT holds as they are. r²SCAN+rVV10 in our DFT code (PAW, 480 eV, dipole correction) relaxed up to 6 Å on each side of the interface, and the same atoms of each slab alone, for up to three pairs of endings. The values are those of the pair with the highest work of separation less the cost of its two cuts, which is the potential's less what the bare slabs gain in DFT. Band edges are those of the unstrained bulk crystals in HSE06, plus any spin–orbit shift, lined up by the atoms' potentials in each slab's middle, and followed to the interface along any field there. The spin–orbit shifts of Bi₂O₂Se are HSE06's own, on that build. They're how far the whole zone's edges move, against the mean potential, when the coupling is turned on. The spin–orbit shifts of Sb₂Se₃ are from r²SCAN in VASP.", "check_against_measurements": {"summary": "The valence offsets were compared with published measurements on 103 pairs, whatever face was measured, and the conduction offsets on 40, many of them derived from measured gaps. They were 0.91 and 0.93 eV off (root mean square). Half of the valence offsets were within 0.38 eV, but 19 missed by over 1 eV, and the worst by 3.9 eV. Sorted afterwards, those with a face that is said to be made neutral by a partly filled plane, or with a warning of a field, did no better than predicting no change, and those with a gap of over 6 eV were about 1.2 eV off. The work and the dipole are unchecked. About a fifth of the library was added after this comparison: most of its magnets, ordered alloys and semimetals, every crystal of over 24 atoms, and those with Pr, Nd or a noble gas.", "properties": {"valence offset": {"bar": "missed, with a mean error in a change of 0.92 eV, against a bar of 0.35 and 1.76 for predicting no change", "least_change_taken_as_resolved": "0.95 eV"}, "conduction offset": {"bar": "missed, with a mean error in a change of 0.70 eV, against a bar of 0.35 and 1.42 for predicting no change", "least_change_taken_as_resolved": "0.95 eV"}}}, "known_limit": "Our DFT code often warns that a k-mesh, which is shifted off Γ, lacks the crystal's symmetry. For 107 bulk crystals with that warning, the HSE06 gaps were within 0.1 eV of VASP's. Its effect on the slabs is untested.", "warnings": ["Nothing tests how far the two crystals would react in time, or whether this interface could be grown. Other faces, endings or oxygen contents can give very different values."], "caution": "Some of these results are doubtful; see the notes after them.", "substrate": {"formula": "Sb2Se3", "space_group": "Pnma", "lattice_lengths_A": [11.993, 3.991, 11.636], "face": "(101)", "cells_in_the_ending": 1, "outer_planes_before_relaxing": "Se, Se at 1.4 Å, Sb at 1.8 Å, SbSe at 2.2 Å", "on_the_relaxed_bare_face": "each element's outermost atom lies at a depth of 0.0 Å for Se and 1.7 Å for Sb", "hse06_gap_eV": 1.34, "r2scan_rvv10_gap_without_spin_orbit_coupling_eV": 1.12, "spin_orbit_coupling_included": true, "bare_ionisation_energy_eV": 5.89, "bare_electron_affinity_eV": 4.55}, "film": {"formula": "Bi2O2Se", "space_group": "I4/mmm", "lattice_lengths_A": [3.884, 3.884, 12.224], "face": "(103)", "cells_in_the_ending": 1, "outer_planes_before_relaxing": "O, BiSe at 0.6 Å, Bi at 0.9 Å, O at 1.4 Å", "on_the_relaxed_bare_face": "each element's outermost atom lies at a depth of 0.0 Å for O, 0.6 Å for Bi and 0.8 Å for Se", "note": "The lattice lengths are the unstrained crystal's, and the bare levels the strained film's.", "hse06_gap_eV": 0.86, "r2scan_rvv10_gap_without_spin_orbit_coupling_eV": 0.85, "spin_orbit_coupling_included": true, "bare_ionisation_energy_eV": 5.48, "bare_electron_affinity_eV": 4.62}, "fit": "2 cells of Bi₂O₂Se(103) on 1 of Sb₂Se₃(101), with [010] along [010], in 66.7 Å² and 140 atoms; the film is strained by +2.8% and −1.1% in the plane and −0.3% along its normal", "values": {"valence_offset_eV": -0.07, "conduction_offset_eV": -0.56, "work_of_separation_J_per_m2": 0.5, "shortest_distance_across_A": 2.68, "interface_dipole_eV": -0.49, "alignment": "between types I and II, as the two valence edges are nearly level"}, "standard_errors": {}, "definitions": {"valence_offset_eV": "The film's valence edge less the substrate's.", "conduction_offset_eV": "The film's conduction edge less the substrate's.", "work_of_separation_J_per_m2": "The energy to part the interface into two relaxed slabs, with the film still strained.", "shortest_distance_across_A": "The shortest distance between an atom of the substrate and one of the film.", "interface_dipole_eV": "How far joining raises the film's levels against the substrate's, from where a common vacuum level puts them."}, "search": ["the learned potential PET-MAD, with D3's dispersion, relaxed 32 placings, and has a work of separation of 0.49 J/m² for this one", "Sb₂Se₃ ends, before relaxing and in one cell of its face, in Se, Se at 1.4 Å, Sb at 1.8 Å, SbSe at 2.2 Å", "Bi₂O₂Se ends, before relaxing and in one cell of its face, in O, BiSe at 0.6 Å, Bi at 0.9 Å, O at 1.4 Å"], "other_endings": [], "bonding": "shortest distance across 2.68 Å (Se–Sb, the film's atom first); contacts within 1.17 times their covalent radii and 0.7 Å of both atoms' shortest: Se–Sb 1.5 per nm² at 2.68 Å, Bi–Se 3.0 per nm² at 2.95 Å", "structure": {"cell_A": [[3.991, 0.0, 0.0], [0.0, 16.71, 0.0], [0.0, 0.0, 61.44]], "symbols": "Se Se Sb Se Sb Sb Se Sb Se Se Se Se Sb Se Sb Sb Se Sb Se Se Se Se Sb Se Sb Sb Se Sb Se Se Se Se Sb Se Sb Sb Se Sb Se Se Se Se Sb Se Sb Sb Se Sb Se Se Se Se Sb Se Sb Sb Se Sb Se Se O Bi Se Bi O O Bi Se Bi O O Bi Se Bi O O Bi Se Bi O O Bi Se Bi O O Bi Se Bi O O Bi Se Bi O O Bi Se Bi O O Bi Se Bi O O Bi Se Bi O O Bi Se Bi O O Bi Se Bi O O Bi Se Bi O O Bi Se Bi O O Bi Se Bi O O Bi Se Bi O", "substrate_atoms": 60, "positions_from_the_learned_potential_A": [[3.0, 14.91, 6.95], [1.0, 11.79, 8.21], [1.0, 14.41, 8.61], [0.99, 8.28, 8.64], [2.98, 6.59, 9.11], [2.99, 11.04, 10.03], [1.0, 4.12, 10.07], [2.99, 2.0, 10.68], [3.0, 13.41, 11.04], [1.0, 0.18, 11.41], [2.99, 6.96, 11.7], [1.0, 10.4, 12.22], [0.99, 5.1, 12.45], [2.99, 2.97, 13.08], [1.0, 12.84, 13.09], [1.0, 0.63, 14.06], [2.99, 15.55, 14.22], [2.99, 9.5, 14.56], [2.99, 12.14, 14.94], [2.99, 6.31, 15.13], [1.0, 9.39, 16.35], [1.0, 3.56, 16.55], [1.0, 6.2, 16.92], [1.0, 0.15, 17.26], [2.99, 15.07, 17.42], [2.99, 2.85, 18.39], [1.0, 12.73, 18.4], [2.99, 10.6, 19.02], [2.99, 5.29, 19.3], [1.0, 8.78, 19.78], [2.99, 15.53, 20.06], [1.0, 2.3, 20.54], [1.0, 13.71, 20.81], [2.99, 11.58, 21.43], [1.0, 4.74, 21.45], [1.0, 9.23, 22.41], [2.99, 7.45, 22.57], [2.99, 1.4, 22.91], [2.99, 4.04, 23.29], [2.99, 14.92, 23.48], [1.0, 1.29, 24.7], [1.0, 12.16, 24.9], [1.0, 14.81, 25.27], [1.0, 8.76, 25.61], [2.99, 6.97, 25.78], [2.99, 11.46, 26.74], [1.01, 4.55, 26.88], [3.01, 2.26, 27.71], [2.99, 13.87, 27.79], [1.02, 0.53, 28.42], [3.01, 7.32, 28.47], [1.0, 10.88, 28.74], [1.02, 5.48, 29.27], [3.01, 3.44, 30.06], [0.99, 13.23, 29.86], [1.02, 1.12, 31.42], [3.01, 16.0, 31.44], [2.96, 9.51, 30.55], [2.98, 12.16, 31.57], [0.98, 8.2, 31.72], [0.89, 3.22, 54.49], [0.89, 5.36, 53.94], [3.01, 7.91, 53.65], [2.56, 2.27, 53.63], [2.92, 4.52, 53.15], [0.97, 5.71, 51.74], [0.96, 7.96, 51.32], [1.15, 2.28, 51.12], [2.93, 4.86, 50.85], [3.0, 7.06, 50.35], [1.01, 8.38, 48.96], [3.01, 2.27, 48.41], [1.01, 4.9, 48.27], [3.01, 7.47, 48.12], [3.01, 9.74, 47.58], [3.01, 2.68, 46.15], [3.01, 4.92, 45.61], [1.01, 7.55, 45.47], [1.01, 1.76, 45.32], [1.01, 4.04, 44.78], [3.01, 5.33, 43.35], [3.01, 7.58, 42.81], [3.01, 1.85, 42.66], [1.01, 4.42, 42.51], [1.01, 6.69, 41.97], [3.01, 7.98, 40.55], [1.02, 1.87, 40.0], [3.01, 4.5, 39.86], [1.01, 7.07, 39.71], [1.01, 9.34, 39.17], [1.04, 2.24, 37.73], [1.12, 4.48, 37.22], [2.9, 7.06, 37.08], [1.02, 9.76, 36.84], [3.06, 3.61, 36.32], [1.1, 4.84, 34.95], [1.38, 7.16, 34.5], [2.96, 9.81, 34.55], [3.11, 4.08, 34.15], [3.11, 6.22, 33.69], [2.89, 11.57, 54.49], [2.88, 13.71, 53.94], [1.02, 16.27, 53.65], [0.56, 10.63, 53.63], [0.92, 12.88, 53.15], [2.97, 14.06, 51.74], [2.96, 16.32, 51.32], [3.15, 10.64, 51.12], [0.93, 13.22, 50.85], [1.0, 15.41, 50.35], [3.01, 0.03, 48.96], [1.02, 10.63, 48.41], [3.01, 13.26, 48.27], [1.01, 15.82, 48.12], [1.01, 1.38, 47.58], [1.01, 11.03, 46.15], [1.02, 13.28, 45.61], [3.01, 15.91, 45.47], [3.01, 10.12, 45.32], [3.01, 12.39, 44.78], [1.01, 13.69, 43.35], [1.02, 15.93, 42.81], [1.01, 10.21, 42.66], [3.01, 12.77, 42.51], [3.01, 15.04, 41.97], [1.01, 16.34, 40.55], [3.01, 10.23, 40.0], [1.01, 12.86, 39.86], [3.01, 15.42, 39.71], [3.01, 0.98, 39.17], [2.98, 10.69, 37.79], [2.99, 12.86, 37.28], [1.03, 15.6, 37.07], [3.04, 1.28, 36.91], [0.99, 12.03, 36.44], [2.99, 13.2, 34.99], [2.99, 15.36, 34.32], [1.06, 1.43, 34.13], [1.02, 12.31, 34.18], [1.01, 14.48, 33.67]], "relaxed_positions_A": [[3.0, 14.91, 6.95], [1.0, 11.79, 8.21], [1.0, 14.41, 8.61], [0.99, 8.28, 8.64], [2.98, 6.59, 9.11], [2.99, 11.04, 10.03], [1.0, 4.12, 10.07], [2.99, 2.0, 10.68], [3.0, 13.41, 11.04], [1.0, 0.18, 11.41], [2.99, 6.96, 11.7], [1.0, 10.4, 12.22], [0.99, 5.1, 12.45], [2.99, 2.97, 13.08], [1.0, 12.84, 13.09], [1.0, 0.63, 14.06], [2.99, 15.55, 14.22], [2.99, 9.5, 14.56], [2.99, 12.14, 14.94], [2.99, 6.31, 15.13], [1.0, 9.39, 16.35], [1.0, 3.56, 16.55], [1.0, 6.2, 16.92], [1.0, 0.15, 17.26], [2.99, 15.07, 17.42], [2.99, 2.85, 18.39], [1.0, 12.73, 18.4], [2.99, 10.6, 19.02], [2.99, 5.29, 19.3], [1.0, 8.78, 19.78], [2.99, 15.53, 20.06], [1.0, 2.3, 20.54], [1.0, 13.71, 20.81], [2.99, 11.58, 21.43], [1.0, 4.74, 21.45], [1.0, 9.23, 22.41], [2.99, 7.45, 22.57], [2.99, 1.4, 22.91], [2.99, 4.04, 23.29], [2.99, 14.92, 23.48], [1.0, 1.29, 24.7], [1.0, 12.16, 24.9], [1.0, 14.81, 25.27], [1.0, 8.76, 25.61], [2.99, 6.97, 25.78], [2.99, 11.46, 26.74], [1.01, 4.61, 26.85], [3.01, 2.26, 27.72], [2.99, 13.85, 27.78], [1.01, 0.53, 28.4], [3.0, 7.4, 28.45], [1.0, 10.84, 28.77], [1.01, 5.54, 29.24], [3.0, 3.48, 30.04], [1.01, 13.21, 29.87], [1.02, 1.1, 31.42], [3.01, 15.97, 31.4], [2.97, 9.48, 30.64], [2.99, 12.22, 31.58], [1.0, 8.02, 31.68], [0.89, 3.22, 54.51], [0.88, 5.36, 53.96], [3.01, 7.92, 53.67], [2.55, 2.28, 53.65], [2.91, 4.53, 53.17], [0.97, 5.71, 51.76], [0.96, 7.97, 51.34], [1.15, 2.29, 51.14], [2.93, 4.87, 50.87], [2.99, 7.07, 50.37], [1.01, 8.39, 48.98], [3.01, 2.28, 48.43], [1.01, 4.91, 48.29], [3.01, 7.48, 48.14], [3.01, 9.75, 47.6], [3.01, 2.69, 46.17], [3.01, 4.93, 45.63], [1.01, 7.56, 45.49], [1.01, 1.77, 45.34], [1.01, 4.04, 44.8], [3.01, 5.34, 43.37], [3.01, 7.58, 42.83], [3.0, 1.86, 42.68], [1.01, 4.42, 42.53], [1.01, 6.7, 41.99], [3.01, 7.99, 40.57], [1.01, 1.88, 40.02], [3.0, 4.51, 39.88], [1.01, 7.08, 39.73], [1.01, 9.35, 39.19], [1.04, 2.24, 37.75], [1.13, 4.49, 37.21], [2.9, 7.08, 37.1], [1.01, 9.76, 36.87], [3.06, 3.63, 36.32], [1.1, 4.85, 34.95], [1.38, 7.2, 34.48], [2.95, 9.82, 34.53], [3.11, 4.1, 34.15], [3.11, 6.24, 33.69], [2.88, 11.58, 54.51], [2.88, 13.72, 53.96], [1.01, 16.28, 53.67], [0.56, 10.63, 53.65], [0.92, 12.88, 53.17], [2.96, 14.07, 51.76], [2.96, 16.33, 51.34], [3.15, 10.65, 51.14], [0.93, 13.23, 50.87], [1.0, 15.42, 50.37], [3.01, 0.04, 48.98], [1.01, 10.64, 48.43], [3.0, 13.26, 48.29], [1.01, 15.83, 48.14], [1.01, 1.39, 47.6], [1.01, 11.04, 46.17], [1.01, 13.29, 45.63], [3.0, 15.92, 45.49], [3.01, 10.13, 45.34], [3.01, 12.4, 44.8], [1.01, 13.69, 43.37], [1.01, 15.94, 42.83], [1.01, 10.21, 42.68], [3.01, 12.78, 42.53], [3.01, 15.05, 41.99], [1.01, 16.35, 40.57], [3.01, 10.24, 40.02], [1.01, 12.87, 39.88], [3.01, 15.43, 39.73], [3.01, 0.99, 39.19], [2.98, 10.69, 37.8], [2.99, 12.85, 37.26], [1.03, 15.61, 37.08], [3.04, 1.28, 36.95], [0.99, 12.03, 36.43], [2.99, 13.21, 34.98], [2.98, 15.36, 34.29], [1.07, 1.44, 34.08], [1.02, 12.32, 34.17], [1.0, 14.49, 33.67]], "largest_force_eV_per_A": 0.071}, "notes_on_the_results": {"warnings": ["The joined cell has rearranged, moving an atom of Se in Sb₂Se₃ by 2.3 Å, and another search could end elsewhere.", "The comparison with measurements had no search of the whole zone, and took every spin–orbit shift from r²SCAN, so it doesn't test how the edges of Bi₂O₂Se are found here."]}, "run_times": ["structure search with the learned potential PET-MAD and D3 (140 atoms): 424 s on 16 vCPUs (AMD EPYC).", "r²SCAN+rVV10 potentials and edges of a bulk crystal in our DFT code, 2 runs (5 to 20 atoms): 5 to 27 s each on 16 vCPUs (AMD EPYC).", "HSE06 band edges of a bulk crystal in our DFT code, 2 runs (5 to 20 atoms): 6 to 43 s each on 16 vCPUs (AMD EPYC).", "r²SCAN+rVV10 relaxation of a slab in our DFT code, 3 runs (60 to 140 atoms): 124 to 864 s each on 16 vCPUs (AMD EPYC, Intel Xeon).", "r²SCAN+rVV10 single point of a slab in our DFT code, 3 runs (60 to 140 atoms): 55 to 324 s each on 16 vCPUs (AMD EPYC).", "HSE06 band edges of Sb₂Se₃, at listed points and over the zone, in our DFT code (20 atoms): 54 s on 16 vCPUs (Intel Xeon).", "HSE06 band edges of Bi₂O₂Se, at listed points and over the zone, in our DFT code (5 atoms): 14 s on 16 vCPUs (AMD EPYC).", "HSE06 band edges of Bi₂O₂Se over the zone, without and with spin–orbit coupling, each started from r²SCAN, in our DFT code (5 atoms): 34 s on 16 vCPUs (Intel Xeon)."]}